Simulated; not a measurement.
{"series": "The (100) films of Ir (fcc), with H on the upper face", "what_changes": "the thickness", "about": "These values are gathered from the members' own records, and the series may have further members that aren't given here. A pair of members is compared in the methods that have both. The methods disagree on it if two put it in opposite orders, each by more than any stated margin, and it's otherwise too close to tell if one is within that margin. Signs are counted likewise. A percentage is null where the mean size is within the margin. Agreement between methods doesn't show that they're right.", "quantities": [{"quantity": "the ballistic conductance per area along [011], in 1/(fΩ m²)", "methods_and_checks": ["Plane-wave DFT in VASP, for perfect, free-standing cuts through the crystal, relaxed in r²SCAN, and scaled to each other method's lattice. The cover has one atom in every 2 repeats of the bare film, or 6.7 per nm². It's perfectly ordered, so it changes the bands but scatters nothing. Its atoms lie 3.9 Å apart, in rows that are 3.9 Å apart and run at 45° to [011] and 0° to [001]. PBEsol+SOC has spin–orbit coupling. Sizes are nominal. The ballistic conductance counts the open channels at 300 K, and isn't a resistivity. It hasn't been checked against measurements."], "members": [{"member": "0.77 nm, of Ir8H", "r²SCAN": 1.75, "PBEsol": 1.77, "RPBE": 1.72, "PBEsol+SOC": 1.54}, {"member": "1.16 nm, of Ir12H", "r²SCAN": 1.37, "PBEsol": 1.38, "RPBE": 1.34, "PBEsol+SOC": 1.2}], "agreement": {"margin": 0.06, "all methods": {"on_each_member's_sign": {"agree": 2, "disagree": 0}, "on_each_pair's_order": {"agree": 1, "disagree": 0}}, "PBEsol against r²SCAN": {"on_each_member's_sign": {"agree": 2, "disagree": 0}, "on_each_pair's_order": {"agree": 1, "disagree": 0}, "mean_difference": 0.015, "mean_absolute_difference_as_percent_of_the_mean_size": 1.0, "mean_absolute_difference_in_changes_between_members_as_percent_of_their_mean_size": 2.6}, "RPBE against r²SCAN": {"on_each_member's_sign": {"agree": 2, "disagree": 0}, "on_each_pair's_order": {"agree": 1, "disagree": 0}, "mean_difference": -0.03, "mean_absolute_difference_as_percent_of_the_mean_size": 1.9, "mean_absolute_difference_in_changes_between_members_as_percent_of_their_mean_size": 0.0}, "PBEsol+SOC against r²SCAN": {"on_each_member's_sign": {"agree": 2, "disagree": 0}, "on_each_pair's_order": {"agree": 1, "disagree": 0}, "mean_difference": -0.19, "mean_absolute_difference_as_percent_of_the_mean_size": 12.2, "mean_absolute_difference_in_changes_between_members_as_percent_of_their_mean_size": 10.5}}}, {"quantity": "the ballistic conductance per area along [001], in 1/(fΩ m²)", "methods_and_checks": ["Plane-wave DFT in VASP, for perfect, free-standing cuts through the crystal, relaxed in r²SCAN, and scaled to each other method's lattice. The cover has one atom in every 2 repeats of the bare film, or 6.7 per nm². It's perfectly ordered, so it changes the bands but scatters nothing. Its atoms lie 3.9 Å apart, in rows that are 3.9 Å apart and run at 45° to [011] and 0° to [001]. PBEsol+SOC has spin–orbit coupling. Sizes are nominal. The ballistic conductance counts the open channels at 300 K, and isn't a resistivity. It hasn't been checked against measurements."], "members": [{"member": "0.77 nm, of Ir8H", "r²SCAN": 1.81, "PBEsol": 1.82, "RPBE": 1.78, "PBEsol+SOC": 1.56}, {"member": "1.16 nm, of Ir12H", "r²SCAN": 1.43, "PBEsol": 1.44, "RPBE": 1.4, "PBEsol+SOC": 1.28}], "agreement": {"margin": 0.06, "all methods": {"on_each_member's_sign": {"agree": 2, "disagree": 0}, "on_each_pair's_order": {"agree": 1, "disagree": 0}}, "PBEsol against r²SCAN": {"on_each_member's_sign": {"agree": 2, "disagree": 0}, "on_each_pair's_order": {"agree": 1, "disagree": 0}, "mean_difference": 0.01, "mean_absolute_difference_as_percent_of_the_mean_size": 0.6, "mean_absolute_difference_in_changes_between_members_as_percent_of_their_mean_size": 0.0}, "RPBE against r²SCAN": {"on_each_member's_sign": {"agree": 2, "disagree": 0}, "on_each_pair's_order": {"agree": 1, "disagree": 0}, "mean_difference": -0.03, "mean_absolute_difference_as_percent_of_the_mean_size": 1.9, "mean_absolute_difference_in_changes_between_members_as_percent_of_their_mean_size": 0.0}, "PBEsol+SOC against r²SCAN": {"on_each_member's_sign": {"agree": 2, "disagree": 0}, "on_each_pair's_order": {"agree": 1, "disagree": 0}, "mean_difference": -0.2, "mean_absolute_difference_as_percent_of_the_mean_size": 12.3, "mean_absolute_difference_in_changes_between_members_as_percent_of_their_mean_size": 26.3}}}, {"quantity": "the adsorption energy over half a molecule, in eV", "methods_and_checks": ["Plane-wave DFT in VASP, for perfect, free-standing cuts through the crystal, relaxed in r²SCAN, and scaled to each other method's lattice. The cover has one atom in every 2 repeats of the bare film, or 6.7 per nm². It's perfectly ordered, so it changes the bands but scatters nothing. Its atoms lie 3.9 Å apart, in rows that are 3.9 Å apart and run at 45° to [011] and 0° to [001]. PBEsol+SOC has spin–orbit coupling. Sizes are nominal. The ballistic conductance counts the open channels at 300 K, and isn't a resistivity. It hasn't been checked against measurements."], "members": [{"member": "0.77 nm, of Ir8H", "r²SCAN": -0.81, "PBEsol": -0.9, "RPBE": -0.58}, {"member": "1.16 nm, of Ir12H", "r²SCAN": -0.75, "PBEsol": -0.84, "RPBE": -0.52}], "agreement": {"margin": 0.03, "all methods": {"on_each_member's_sign": {"agree": 2, "disagree": 0}, "on_each_pair's_order": {"agree": 1, "disagree": 0}}, "PBEsol against r²SCAN": {"on_each_member's_sign": {"agree": 2, "disagree": 0}, "on_each_pair's_order": {"agree": 1, "disagree": 0}, "mean_difference": -0.09, "mean_absolute_difference_as_percent_of_the_mean_size": 11.5, "mean_absolute_difference_in_changes_between_members_as_percent_of_their_mean_size": 0.0}, "RPBE against r²SCAN": {"on_each_member's_sign": {"agree": 2, "disagree": 0}, "on_each_pair's_order": {"agree": 1, "disagree": 0}, "mean_difference": 0.23, "mean_absolute_difference_as_percent_of_the_mean_size": 29.5, "mean_absolute_difference_in_changes_between_members_as_percent_of_their_mean_size": 0.0}}}]}